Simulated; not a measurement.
{"property": "local vibrational modes of a defect", "host": "silicon", "formula": "Si", "defect": "Al on a site of Si paired with C on a site of Si", "symbol": "Al_Si–C_Si", "charge": "-1", "space_group_of_the_host": "Fd-3m", "series": ["Local modes of C on a site of Si paired with another defect, in silicon", "Local modes of Al_Si–C_Si in silicon, by charge", "Local modes of Al_Si–C_Si(-1) across hosts"], "method": "Every value is calculated by DFT, and not measured, in the plane-wave PAW program VASP 6.6.1, and is in the meta-GGA r²SCAN unless it's under another method's name. The cell has 216 sites, on the lattice of r²SCAN in our DFT code, with one mean-value k-point, a cutoff of 500 eV and the PAW files Al, C_GW_new and Si. Its charge has a uniform background, and its forces no correction for that. Each run began with a rough one in PBEsol, from neutral atoms, whose mismatch in charge can set off a BRMIX warning there. The form and spin that it starts from were the lowest at this charge in HSE06, in a search of many sites, shapes and spins in our DFT code, on an earlier build, in which this charge is stable for some Fermi levels. That leaves out states whose carrier spreads into the host's bands. Such a search misses a lower form in about 4% of cases. r²SCAN relaxed that start, and moved each light atom (C#1 and Al#2) by ±0.02 Å along three axes. The other force constants began as the perfect supercell's in r²SCAN, with guessed springs for new bonds. Those that a local mode needs were then calculated, by further moves along it, until at least 95% of it lay along calculated moves. That analysis is by our own code. To compare methods, r²SCAN, the screened hybrid HSE06 and the GGAs PBEsol and RPBE were each set to relax the defect in a cell of 64 sites with one k-point, and to move it there along the highest of those modes, up to three (only the highest of a degenerate set), allowing for a small change in their shape. All keep that one lattice. Each method's own would change its values. There is no dispersion term, spin–orbit coupling, temperature or zero-point expansion of the lattice.", "lab_check": "For modes of heavier atoms, r²SCAN passed a check against 45 measured lines in semiconductors, with none in an oxide. It found no mode for one. Its harmonic values of the rest were 2.0% off on average and 9% at worst, and its changes between defects in one host were 8% off, with the right sign in 269 of the 270 that were over 3%. HSE06 was about 2% off, and PBEsol and RPBE 3 to 4% too low. Over both H and heavier atoms, 45 isotope shifts were 4.6% off. Most of the measured lines were read in abstracts, reviews and tables, and no mode in a gap of the host's bands was among them.", "known_error": "In four defects in silicon, a 2×2×2 k-mesh changed the local modes in this cell by at most 1.3%. But it changed the two of H beside Pt by 6% and 25%, and H beside Ag didn't converge on it, so a defect with a deep level and a soft bond can be much further off. Harder PAW files at 950 eV changed 115 defects' modes by 0.5% on average and 7% at most. Moving every atom changed three defects' by at most 0.2%. A mode near a band's edge can count as local in one cell and not in another, and one can be missed if it's weakly localised, above all in a gap, or if it lies mostly on a displaced neighbour. Under 1,000 cm⁻¹ HSE06's values, which come from its forces, are now and then rough. ", "definitions": "A local mode here lies outside the perfect crystal's phonon bands (over 1% above their top, or in a gap and 2.5% clear of them), and has at least 30% of its kinetic energy on the light atoms and their neighbours. The defect's other atoms may have modes of their own, which are given apart, and only where they were calculated and lie over 2% above the bands. The point group is that of the atoms within about 3 Å of the defect, to 0.05 Å. Modes that it makes degenerate are given as one, at their mean, since the cell's shape and its k-points can split them, and can lower the point group too. Wavenumbers are harmonic unless they're called anharmonic, and are for each element's commonest isotope. Whether a mode shows in infrared absorption or Raman scattering isn't calculated. A light atom's force constants and own wavenumbers are with every other atom held, along its three principal axes, and aren't lines of a spectrum. Its quartiles are those of the wavenumbers among which its kinetic energy along that axis is shared once all atoms move. Inside the host's bands these are rough, since they rest mostly on the perfect crystal's force constants, and are no sharp lines. A small v is a vacancy.", "structure_in_r²SCAN": {"shape": "One C lies on a 4-fold site of Si, with 3 Si at 1.97 Å and 1 Al at 2.09 Å. One Al lies 0.40 Å from a 4-fold site of Si, with 1 C at 2.09 Å and 3 Si at 2.47 Å. Those two atoms are 2.09 Å apart.", "point_group": "C3v", "atoms_Å": {"C#1": "0.000 0.000 0.000", "Al#2": "-1.208 1.212 1.207", "Si#3": "1.102 -1.098 1.210", "Si#4": "-1.209 -1.099 -1.103", "Si#5": "1.101 1.213 -1.100", "Si#6": "-0.064 2.758 2.758", "Si#7": "-2.760 2.758 0.063", "Si#8": "-2.758 0.067 2.757"}, "largest_force_left_eV/Å": 0.003}, "electrons_in_r²SCAN": {"net_spin_μB": 0, "least_gap_within_one_spin_at_the_k_point_eV": 1.09, "energies_of_other_net_spins_above_it_unrelaxed_with_64_sites_and_one_k_point_eV": {"2 μB": 1.24}}, "top_of_the_host's_phonon_bands_in_r²SCAN": "519 cm⁻¹, from the force constants of a perfect cell of 216 sites.", "local_modes": [{"r²SCAN_wavenumber_cm⁻¹": 632, "degeneracy": 2, "split_in_this_cell_into_cm⁻¹": [634, 629], "lies": "22% above the host's phonon bands", "shares_of_its_kinetic_energy": {"C#1": 0.81, "Si#4": 0.06, "Si#3": 0.06, "Si#5": 0.06}, "isotopes_in_r²SCAN": [{"change": "¹³C in place of ¹²C at C#1", "wavenumber_cm⁻¹": 612, "shift_cm⁻¹": -19.9}], "by_method_with_64_sites_and_one_k_point_cm⁻¹": {"r²SCAN": 623, "HSE06": 644, "PBEsol": 633, "RPBE": 625}, "methods'_range_as_%_of_their_mean": 3.2}, {"r²SCAN_wavenumber_cm⁻¹": 587, "degeneracy": 1, "lies": "13% above the host's phonon bands", "shares_of_its_kinetic_energy": {"C#1": 0.8, "Al#2": 0.08, "Si#5": 0.03, "Si#4": 0.03, "Si#3": 0.03}, "moves_for_a_longest_of_1": {"C#1": "0.59 -0.54 -0.60", "Al#2": "-0.13 0.12 0.13", "Si#3": "-0.08 0.08 0.03", "Si#4": "-0.04 0.08 0.09", "Si#5": "-0.09 0.02 0.09"}, "changes_of_bonds_with_those_moves": {"C#1–Si#3": -0.34, "C#1–Si#4": -0.34, "C#1–Si#5": -0.42, "C#1–Al#2": 1.22, "Al#2–Si#7": -0.12, "Al#2–Si#6": -0.12, "Al#2–Si#8": -0.12}, "direction_of_C#1's_move": "3° from a ⟨111⟩ direction", "isotopes_in_r²SCAN": [{"change": "¹³C in place of ¹²C at C#1", "wavenumber_cm⁻¹": 568, "shift_cm⁻¹": -18.1}], "by_method_with_64_sites_and_one_k_point_cm⁻¹": {"r²SCAN": 586, "HSE06": 592, "PBEsol": 578, "RPBE": 580}, "methods'_range_as_%_of_their_mean": 2.3}], "light_atoms_in_r²SCAN": [{"atom": "C#1", "neighbours_Å": {"Si#3": 1.971, "Si#4": 1.971, "Si#5": 1.973, "Al#2": 2.094}, "principal_axes": [{"axis": "0.70 -0.03 0.72", "force_constant_eV/Å²": 15.1, "own_wavenumber_cm⁻¹": 585, "quartiles_cm⁻¹": [630, 630, 630]}, {"axis": "-0.40 -0.84 0.36", "force_constant_eV/Å²": 14.8, "own_wavenumber_cm⁻¹": 580, "quartiles_cm⁻¹": [630, 630, 630]}, {"axis": "-0.59 0.54 0.60", "force_constant_eV/Å²": 13.0, "own_wavenumber_cm⁻¹": 543, "quartiles_cm⁻¹": [590, 590, 590]}]}, {"atom": "Al#2", "neighbours_Å": {"C#1": 2.094, "Si#7": 2.471, "Si#6": 2.471, "Si#8": 2.473}, "principal_axes": [{"axis": "-0.56 0.61 0.56", "force_constant_eV/Å²": 11.6, "own_wavenumber_cm⁻¹": 342, "quartiles_cm⁻¹": [210, 300, 410]}, {"axis": "0.70 0.00 0.71", "force_constant_eV/Å²": 10.3, "own_wavenumber_cm⁻¹": 322, "quartiles_cm⁻¹": [170, 340, 410]}, {"axis": "-0.44 -0.79 0.43", "force_constant_eV/Å²": 10.1, "own_wavenumber_cm⁻¹": 319, "quartiles_cm⁻¹": [170, 340, 410]}]}], "bonds_by_method_with_64_sites_and_one_k_point_Å": {"mean from C#1 to Si#3, Si#4 and Si#5": {"r²SCAN": 1.985, "HSE06": 1.979, "PBEsol": 1.975, "RPBE": 1.984}, "Al#2–C#1": {"r²SCAN": 2.1, "HSE06": 2.099, "PBEsol": 2.09, "RPBE": 2.096}}, "host_crystal": {"primitive_cell_Å": ["0.0000 2.7221 -2.7221", "-2.7221 -2.7221 0.0000", "0.0000 2.7221 2.7221"], "supercell_matrices": {"216 sites": [[-3, -6, -3], [-3, 0, 3], [-3, 0, -3]], "64 sites": [[-2, -4, -2], [-2, 0, 2], [-2, 0, -2]]}}, "run_times": ["r²SCAN relaxation, force constants and local modes, in VASP, in the main cell (216 atoms): 7,920 s on 32 vCPUs (AMD EPYC).", "r²SCAN relaxation and displacements, in VASP, in the small cell (64 atoms): 249 s on 16 vCPUs (AMD EPYC).", "HSE06 relaxation and displacements, in VASP, in the small cell (64 atoms): 582 s on 16 vCPUs (AMD EPYC).", "PBEsol relaxation and displacements, in VASP, in the small cell (64 atoms): 119 s on 16 vCPUs (AMD EPYC).", "RPBE relaxation and displacements, in VASP, in the small cell (64 atoms): 108 s on 16 vCPUs (AMD EPYC).", "r²SCAN single point at another spin, in VASP, in the small cell (64 atoms): 123 s on 16 vCPUs (AMD EPYC)."]}